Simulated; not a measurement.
{"formula": "Y4Hf3O12", "space_group": "P-1", "property": "effective masses", "method": {"name": "r²SCAN without spin–orbit coupling or phonons, as the bare bands' conductivity masses, averaged over each edge's carriers at 300 K", "program": "The DFT code and BoltzTraP2 26.3.1", "known_error": "We have no test on bands as narrow as its holes', whose masses depend strongly on the functional, and whose real carriers often hop as small polarons, while in our tests the electrons' masses of 12 semiconductors were 8% off HSE06's."}, "notes": ["A carrier's mass is the harmonic mean over directions.", "The distance to the next band is the least at one k-point, among the states within 0.1 eV of the edge.", "A density-of-states mass gives the effective density of states at 300 K, and can lie under the conductivity mass where a band isn't parabolic.", "Coordinates of k are in the reciprocal axes of the conventional cell.", "The remaining notes are on the crystal's structure and ground state.", "The gap in r²SCAN is typically 20 to 30% too narrow, by our tests."], "caution": "The crystal's structure or ground state is in some doubt; see the notes after the results.", "structure": {"cell": {"a": 6.336, "b": 6.432, "c": 12.714, "alpha": 99.26, "beta": 99.21, "gamma": 99.31}, "sites": [["Y", "2i", 0.1139, 0.1332, 0.4016], ["Y", "2i", 0.1909, 0.3888, 0.6822], ["Y", "2i", 0.2045, 0.3902, 0.1815], ["Y", "2i", 0.358, 0.6951, 0.9483], ["Hf", "2i", 0.1073, 0.1426, 0.9055], ["Hf", "2i", 0.3525, 0.6708, 0.4476], ["Hf", "2i", 0.4911, 0.9929, 0.7467], ["O", "2i", 0.0647, 0.8337, 0.9622], ["O", "2i", 0.0698, 0.4129, 0.8426], ["O", "2i", 0.0916, 0.8182, 0.4615], ["O", "2i", 0.0952, 0.4338, 0.343], ["O", "2i", 0.1796, 0.0545, 0.7165], ["O", "2i", 0.1851, 0.0328, 0.2039], ["O", "2i", 0.3132, 0.402, 0.028], ["O", "2i", 0.3287, 0.423, 0.534], ["O", "2i", 0.4223, 0.076, 0.9046], ["O", "2i", 0.4263, 0.7005, 0.2944], ["O", "2i", 0.4273, 0.6835, 0.7783], ["O", "2i", 0.476, 0.1161, 0.4106]], "relaxed_in": "r²SCAN", "starting_structure": "a guess, made by putting other elements into another crystal's structure, and relaxing or resizing it with learned potentials"}, "values": {"electron_mass_mₑ": 2.6, "electron_masses_by_direction_mₑ": {"at 15° from [01−1]": 1.7, "at 29° from [1−1−1]": 2.5, "at 19° from the normal to the bc plane": 5.4}, "electron_density_of_states_mass_mₑ": 2.3, "effective_density_of_conduction_states_at_300_K_per_cm3": 8.6e+19, "conduction_bottom_at": "Γ", "distance_to_the_next_conduction_band_eV": 0.14, "hole_mass_mₑ": 7.9, "hole_masses_by_direction_mₑ": {"at 24° from [1−10]": 5.7, "at 12° from [011]": 8.3, "at 9° from [110]": 12}, "hole_density_of_states_mass_mₑ": 11, "effective_density_of_valence_states_at_300_K_per_cm3": 9e+20, "valence_top_at": "zone-boundary point k = (0.5, 0, −0.5)", "distance_to_the_next_valence_band_eV": 0.0}, "ground_state": {"method": "r²SCAN", "program": "dft", "energy_above_hull_meV_per_atom": 10, "magnetic_order": "none"}, "notes_on_the_results": {"notes": ["The remaining notes are on the crystal's structure and ground state.", "The crystal lies 10 meV per atom above another structure of this formula, one from our own calculations in space group P-1 too but with its atoms arranged differently."]}, "run_times": {"this_property": ["r²SCAN single point with band energies, 5 runs (38 atoms, 24 k-points): from 34 s (bands at 71 k-points) to 92 s (bands at 320 k-points) on 16 vCPUs (AMD EPYC), summing to 6.0 min.", "BoltzTraP2, band interpolation and Boltzmann transport (38 atoms, 15 bands, 467 irreducible k-points): 12 s on 4 vCPUs (AMD EPYC).", "Together these used 96 vCPU-minutes."]}}